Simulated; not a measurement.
{"series": "180° walls in a monolayer of CuInP₂Se₆", "what_changes": "the biaxial strain", "about": "These values are gathered from the members' own records, and the series may have further members that aren't given here. A pair of members is compared in the methods that have both. The methods disagree on it if two put it in opposite orders, each by more than any stated margin, and it's otherwise too close to tell if one is within that margin. Signs are counted likewise. A percentage is null where the mean size is within the margin. Agreement between methods doesn't show that they're right.", "quantities": [{"quantity": "the lower wall's energy in the wider stripes, in meV/Å", "methods_and_checks": ["Plane-wave PAW DFT in VASP, for free-standing layers with static nuclei, each in its method's own structure. Each layer's type of structure is assumed, and it may never have been made in that form. These walls weren't checked against measurements."], "members": [{"member": "0% strain", "note": "Its own record lists a doubt.", "r²SCAN+rVV10": -4.75}, {"member": "+2% strain", "r²SCAN+rVV10": -7.56, "PBEsol": -4.81, "LDA": -2.21}, {"member": "+4% strain", "r²SCAN+rVV10": -14.31, "PBEsol": -12.61, "LDA": -9.04}], "agreement": {"margin": 0.1, "all methods": {"on_each_member's_sign": {"agree": 2, "disagree": 0}, "on_each_pair's_order": {"agree": 1, "disagree": 0}}, "PBEsol against r²SCAN+rVV10": {"on_each_member's_sign": {"agree": 2, "disagree": 0}, "on_each_pair's_order": {"agree": 1, "disagree": 0}, "mean_difference": 2.23, "mean_absolute_difference_as_percent_of_the_mean_size": 20.3, "mean_absolute_difference_in_changes_between_members_as_percent_of_their_mean_size": 15.6}, "LDA against r²SCAN+rVV10": {"on_each_member's_sign": {"agree": 2, "disagree": 0}, "on_each_pair's_order": {"agree": 1, "disagree": 0}, "mean_difference": 5.31, "mean_absolute_difference_as_percent_of_the_mean_size": 48.6, "mean_absolute_difference_in_changes_between_members_as_percent_of_their_mean_size": 1.2}}}]}